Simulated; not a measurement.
{"formula": "CmSiBO5", "space_group": "P3_1", "property": "orbital make-up of the electronic states", "method": {"name": "r²SCAN, with Löwdin's projections of the states", "program": "our DFT code", "known_error": "In our tests on 61 crystals, our DFT code and VASP agreed within 0.05 eV on a centre and 1 point on a share nine times in ten, but another choice of orbitals often changes a share by 10 to 60% of itself, and typically moves a centre by 0.1 eV, or by 0.3 for an early metal's d and 0.7 for a metal's p."}, "notes": ["Our DFT code projects the states on free atoms' orbitals, made orthogonal by Löwdin's method, and our own script averages over energy, so counts and shares are approximate.", "A shell's centre is the mean energy of the middle 80% of its filled states, over all its element's atoms, and its marks are the means around their 10% and 90% points. Its count includes its share of the bonds, so a formally empty shell has one too.", "What a shell has below the lowest energy that is counted, as in the 2s bands of N, O and F, is left out, so its count can be short.", "Energies are from the valence-band top, and states are counted down to −12 eV. A shell may have gaps between its marks, so its centre is a mean and needn't be a level. Weight in a distant band can pull a mark far out, and the centre too.", "In reality the 5f states of Cm are much changed by spin–orbit coupling and by correlation, which are left out, so their figures are only a rough guide.", "The shares of the highest filled and the lowest empty state are means over any states that are degenerate with them. Those within 0.3 eV can differ, since a flatter band nearby can outweigh that state.", "The rest of the states lies in shells that aren't named, such as most elements' outer s, or in no orbital, as between the atoms. Most metals' empty p shells aren't projected on, so their neighbours' counts and shares take in part of that weight.", "The d shell of Cm is wide enough to take in part of the neighbours' states, so its weight in the filled states can be too high.", "The remaining notes are on the crystal's structure and ground state.", "Nearly all the compounds of Cm from which the hull is built are copies of like elements' compounds, so a missing competing phase is likelier than usual.", "The gap in r²SCAN is typically 20 to 30% too narrow, by our tests.", "With spin–orbit coupling a gap in r²SCAN is usually too narrow, so it needn't be nearer the real one than the gap without.", "r²SCAN can choose the wrong magnetic order, or give one to a crystal that really has none."], "caution": "The crystal's structure or ground state is in some doubt; see the notes after the results.", "structure": {"cell": {"a": 6.807, "c": 6.616}, "sites": [["Cm", "3a", 0.0012, 0.4172, 0], ["Si", "3a", 0.0011, 0.4195, 0.4972], ["B", "3a", 0.1163, 0.1002, 0.3617], ["O", "3a", 0.0682, 0.0128, 0.5648], ["O", "3a", 0.139, 0.3321, 0.3482], ["O", "3a", 0.1476, 0.605, 0.6655], ["O", "3a", 0.3523, 0.1573, 0.3062], ["O", "3a", 0.5227, 0.3877, 0.6667]], "relaxed_in": "r²SCAN", "starting_structure": "a guess, made by putting other elements into another crystal's structure, with its cell estimated from like compounds, by learned potentials and a fit to DFT's volumes"}, "values": {"filled_shells": {"Cm 6d": {"electrons_per_atom": 1.1, "centre_eV": -3.43, "lower_mark_eV": -6.1, "upper_mark_eV": -1.4}, "Cm 5f": {"electrons_per_atom": 7.1, "centre_eV": -0.78, "lower_mark_eV": -2.0, "upper_mark_eV": -0.3}, "Si 3p": {"electrons_per_atom": 0.9, "centre_eV": -4.71, "lower_mark_eV": -7.5, "upper_mark_eV": -2.3}, "B 2p": {"electrons_per_atom": 1.1, "centre_eV": -6.34, "lower_mark_eV": -8.2, "upper_mark_eV": -3.4}, "O 2p": {"electrons_per_atom": 5.0, "centre_eV": -3.36, "lower_mark_eV": -7.1, "upper_mark_eV": -1.1}}, "shares_within_0.3_eV_of_the_valence_band_top_percent": {"Cm 5f": 60, "O 2p": 37, "Cm 6d": 1, "the rest": 2}, "shares_within_0.3_eV_of_the_conduction_band_bottom_percent": {"Cm 5f": 97, "O 2p": 1, "Cm 6d": 1, "the rest": 1}, "shares_of_the_highest_filled_state_percent": {"Cm 5f": 51, "O 2p": 46, "Cm 6d": 1, "the rest": 1}, "shares_of_the_lowest_empty_state_percent": {"Cm 5f": 97, "Cm 6d": 1, "the rest": 1}, "other_spins_edge_below_the_valence_band_top_eV": 0.04, "other_spins_edge_above_the_conduction_band_bottom_eV": 0.02, "top_and_bottom_have_opposite_spins": true}, "ground_state": {"method": "r²SCAN", "program": "our DFT code", "energy_above_hull_meV_per_atom": 0, "magnetic_order": "ferrimagnetic", "kind_of_order_is_decided_in_this_method": false}, "notes_on_the_results": {"notes": ["The remaining notes are on the crystal's structure and ground state.", "The magnetic order is undecided, since the lowest states are too close to rank with confidence."]}, "run_times": {"this_property": ["Our DFT code, r²SCAN single point with density of states (24 atoms, 100 k-points, 900-point k-mesh for the density of states, spin-polarised): 5.5 min on 16 vCPUs (Intel Xeon)."]}}